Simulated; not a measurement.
{"material": "amorphous La₅₁Al₃₆Si₁₃ oxide", "family": "silicate, aluminate and oxynitride glasses", "design": {"Al": 36, "Mg": 0, "Sr": 0, "La": 51, "Y": 0, "Sc": 0, "Ta": 0, "Ti": 0, "nitrogen": 0}, "nominal_atomic_percent": {"La": 19.88, "Al": 14.04, "Si": 5.07, "O": 61.01}, "method": "One small cell of this glass, which a learned potential quenched from the melt. r²SCAN in the DFT code relaxed the atoms without spin, in a cell whose volume the potential had set, and HSE06 was run on the result. A gap lies between a cell's highest filled and lowest empty levels at Γ, so tail and defect states count. The formation energy is from the elements' crystals and O₂ and N₂ molecules, with no correction. The quench is many orders of magnitude faster than any real melt's, and the glass has no hydrogen or pores, so a deposited film may be denser or lighter. This composition may crystallise or unmix when it is really melted.", "check_against_measurements": "None of these values has been checked against measurements.", "atoms_in_the_cell": {"Al": 11, "La": 17, "O": 50, "Si": 4}, "shows_crystalline_order": false, "formation_energy_ev_per_atom": -3.439, "r2scan_gap_ev": 4.509, "hse06_gap_ev": 5.627, "relaxation": {"converged": true, "steps": 6, "energy_change_ev": -0.108, "largest_force_left_ev_per_angstrom": 0.016}, "structure_from_the_learned_potential": {"cubic_cell_side_angstrom": 10.697, "positions_angstrom": {"Al": [[6.186, 4.655, 6.848], [6.524, 9.546, 3.864], [6.708, 7.217, 8.633], [2.688, 8.072, 4.636], [7.749, 3.377, 4.426], [4.364, 10.439, 6.025], [7.01, 9.072, 0.634], [8.671, 0.549, 5.519], [3.499, 2.431, 0.702], [3.422, 7.167, 1.751], [9.14, 9.149, 7.741]], "La": [[9.236, 6.531, 5.699], [4.161, 2.707, 4.51], [10.583, 2.873, 6.661], [3.335, 2.312, 8.028], [1.233, 10.019, 6.61], [0.313, 1.178, 10.016], [2.978, 10.2, 2.326], [0.628, 5.023, 2.349], [5.936, 4.985, 0.183], [0.869, 8.143, 10.449], [7.087, 1.456, 8.363], [5.717, 6.187, 3.836], [3.345, 6.581, 7.57], [4.41, 9.48, 9.431], [9.615, 4.67, 9.523], [10.072, 9.841, 3.054], [6.406, 1.404, 1.641]], "O": [[5.193, 7.804, 8.02], [4.934, 0.239, 7.638], [7.386, 4.821, 5.441], [5.139, 2.732, 0.121], [7.778, 3.383, 0.667], [8.237, 10.542, 7.088], [6.837, 7.949, 4.469], [8.973, 3.537, 3.124], [10.119, 8.587, 6.358], [10.402, 3.285, 0.877], [2.11, 6.575, 5.399], [1.723, 6.855, 1.716], [2.469, 3.892, 0.683], [2.862, 1.178, 10.317], [5.264, 10.575, 4.547], [4.57, 5.889, 1.671], [8.26, 2.248, 5.67], [6.451, 7.722, 10.327], [9.842, 4.983, 7.331], [9.712, 6.276, 0.691], [6.146, 9.656, 2.1], [3.177, 1.07, 5.825], [3.815, 1.73, 2.313], [6.697, 5.418, 8.429], [8.006, 10.471, 4.107], [10.25, 9.684, 9.005], [9.648, 7.076, 3.211], [1.19, 1.229, 7.827], [5.666, 3.003, 7.185], [3.438, 8.602, 0.705], [1.558, 9.275, 4.043], [0.856, 10.153, 1.268], [1.267, 5.876, 9.76], [8.892, 1.229, 1.693], [8.565, 8.555, 1.343], [2.37, 8.542, 8.663], [6.251, 3.034, 3.56], [1.198, 3.427, 9.123], [7.366, 6.144, 1.99], [0.289, 4.785, 4.807], [6.681, 10.538, 10.332], [2.275, 3.996, 6.393], [3.578, 4.696, 9.132], [3.421, 8.921, 5.995], [3.826, 7.851, 3.348], [9.224, 2.392, 8.736], [4.849, 5.459, 6.025], [10.401, 0.622, 5.227], [2.681, 4.454, 3.813], [8.218, 7.702, 7.976]], "Si": [[9.016, 2.854, 1.623], [1.876, 4.953, 5.138], [8.752, 6.964, 1.836], [2.135, 4.522, 9.89]]}}, "structure_relaxed_by_dft": {"cubic_cell_side_angstrom": 10.697, "positions_angstrom": {"Al": [[6.199, 4.657, 6.855], [6.519, 9.52, 3.873], [6.704, 7.208, 8.633], [2.692, 8.082, 4.637], [7.755, 3.384, 4.433], [4.356, 10.449, 6.015], [7.007, 9.063, 0.638], [8.665, 0.551, 5.491], [3.52, 2.411, 0.694], [3.396, 7.145, 1.771], [9.13, 9.154, 7.72]], "La": [[9.231, 6.556, 5.682], [4.151, 2.749, 4.495], [10.577, 2.896, 6.646], [3.351, 2.313, 8.002], [1.225, 10.006, 6.621], [0.327, 1.165, 10.013], [2.99, 10.177, 2.324], [0.602, 5.04, 2.311], [5.984, 4.994, 0.212], [0.888, 8.146, 10.467], [7.1, 1.449, 8.341], [5.708, 6.191, 3.857], [3.314, 6.559, 7.572], [4.406, 9.463, 9.433], [9.603, 4.67, 9.501], [10.083, 9.82, 3.071], [6.419, 1.381, 1.661]], "O": [[5.154, 7.756, 8.062], [4.899, 0.24, 7.648], [7.401, 4.831, 5.447], [5.162, 2.728, 0.137], [7.783, 3.383, 0.697], [8.219, 10.545, 7.062], [6.852, 7.935, 4.512], [8.986, 3.545, 3.125], [10.102, 8.585, 6.334], [10.401, 3.268, 0.871], [2.097, 6.593, 5.404], [1.683, 6.904, 1.797], [2.467, 3.856, 0.69], [2.898, 1.163, 10.296], [5.257, 10.558, 4.536], [4.549, 5.874, 1.641], [8.269, 2.252, 5.679], [6.478, 7.702, 10.332], [9.883, 5.027, 7.329], [9.674, 6.272, 0.7], [6.128, 9.634, 2.103], [3.191, 1.098, 5.796], [3.805, 1.712, 2.307], [6.725, 5.41, 8.44], [7.996, 10.47, 4.083], [10.251, 9.706, 8.974], [9.643, 7.081, 3.214], [1.209, 1.231, 7.808], [5.674, 3.006, 7.191], [3.403, 8.564, 0.697], [1.564, 9.291, 4.047], [0.873, 10.178, 1.256], [1.291, 5.862, 9.847], [8.899, 1.233, 1.712], [8.567, 8.568, 1.361], [2.353, 8.527, 8.664], [6.257, 3.032, 3.575], [1.2, 3.423, 9.114], [7.349, 6.174, 2.022], [0.287, 4.804, 4.769], [6.685, 10.538, 10.34], [2.28, 4.013, 6.344], [3.571, 4.664, 9.129], [3.417, 8.924, 6.007], [3.837, 7.846, 3.357], [9.228, 2.42, 8.705], [4.858, 5.446, 6.031], [10.396, 0.604, 5.209], [2.692, 4.529, 3.781], [8.198, 7.714, 7.959]], "Si": [[9.026, 2.85, 1.634], [1.867, 4.977, 5.104], [8.738, 6.978, 1.85], [2.142, 4.494, 9.904]]}}, "run_times": ["a learned potential's quench at 7 K/ps in LAMMPS, 4 melts to a run, 4 runs (400 to 403 atoms): 2,199 to 4,272 s each on 4 vCPUs (Intel Xeon).", "a learned potential's quench of 6 small cells in LAMMPS (82 atoms): 133 s on 4 vCPUs (Intel Xeon).", "r²SCAN relaxation, 6 runs (77 to 82 atoms): 45 to 78 s each on 16 vCPUs (AMD EPYC, Intel Xeon).", "r²SCAN single point, 6 runs (77 to 82 atoms): 6 to 12 s each on 16 vCPUs (AMD EPYC, Intel Xeon).", "HSE06 single point, 6 runs (77 to 82 atoms): 13 to 36 s each on 16 vCPUs (AMD EPYC, Intel Xeon)."]}